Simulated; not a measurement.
{"subject": "Segregation of Ca in place of Al, at charge -1, to the (10-14) twin boundary of Al2O3 (corundum)", "series": ["Guests in place of Al at the (10-14) twin boundary of Al2O3 (corundum), in which the guest or its charge changes", "Ca in place of Al, at charge -1, at the grain boundaries of Al2O3 (corundum), in which the boundary changes"], "method": "Plane-wave PAW r²SCAN, at a cutoff of 540 eV, with no spin–orbit coupling, zero-point energy or entropy. The periodic cell has 240 sites and one guest for every 0.67 nm² of the boundary, 8.5 Å from its images. Its size is fixed, and its second boundary is 15.6 Å away. The learned potential PET-MAD proposed forms at the boundary from 46 starts, and another from 60 more. r²SCAN relaxed 10 of those forms, mostly the likeliest to be lowest, and then 3 distortions of its lowest. The perfect crystal, in a cell of 270 sites, was searched likewise. Throughout, the perfect crystal included, the guest replaces one Al atom. It may prefer another sort of site, which isn't compared here. A guest beside a vacancy wasn't tried, and a large one may lie lower there. Relaxations ran to 0.015 eV/Å, looser than the program's default, on 3 k-points with a Gaussian smearing of 0.01 eV. Each energy is a single point, with a search for lower electronic states, extrapolated to no smearing. The other cells' meshes are about as dense. The other methods are such single points on r²SCAN's lowest structures, scaled to their own volume of Al2O3: HSE06 (510 eV, lengths × 0.9986), DD-PBE0 (510 eV, lengths × 0.9956) and PBEsol (510 eV, lengths × 1.0026). DD-PBE0 is the dielectric-dependent hybrid, with 32.2% of exact exchange, from r²SCAN's ε∞ of the crystal. The hybrids' search is the program's lighter one, without its test of stability. The cell's charge is fixed, on a uniform background. No energy or level is corrected for its images, whose effect only partly cancels between sites, and the boundary has no space charge of its own. Levels are one-electron energies, averaged over the k-points and counted from the perfect crystal's valence edge in the same method. Up to four near the gap are listed, if they lie in it or have a fifth of their weight near the guest. Neighbours are an element's atoms up to 1.25 times as far as its nearest. A segregation energy is a form's energy less that of the guest's lowest form in the perfect crystal, so a negative one means that the boundary binds it. For that, the perfect crystal's form was copied to places in the middle of a grain of the same cell and relaxed there, and their mean is the zero. The other methods take one copy, and are corrected by how far that lies from the mean in r²SCAN. Whether the guest would dissolve or precipitate isn't tested.", "known_errors": "In our tests on 5 cases in oxides, twice the area moved the lowest segregation energy by 0.07 eV on average (12% of the mean size, and at most 0.29 eV). Harder searches on other potentials found a form over 0.05 eV lower, in the bulk or at the boundary, in none of 12 random cases.", "lab_check": "Our segregation energies in oxides have no lab check, as we found no usable measurement.", "clean_boundary": {"method": "r²SCAN", "crystal": "corundum", "disorientation_deg": 94.29, "energy_J_m2": 1.953, "excess_volume_A": 0.11, "roomiest_hole_radius_A": 1.94, "roomiest_hole_radius_in_the_bulk_A": 1.93, "repeat_in_coincidence_cells": 1, "found_by": "A search of 707 trials on interatomic potentials, ranked by the learned PET-MAD, varied the grains' slide, the boundary's number of atoms and its repeat, at the crystal's composition. r²SCAN relaxed the lowest candidates, and this is the lowest of those that ended soundly, or the simplest that ties with it.", "electron's_potential_in_the_upper_grain_over_the_lower_eV": 0.24}, "gap_of_the_perfect_crystal_eV": {"r²SCAN": 7.15, "HSE06": 8.17, "DD-PBE0": 9.82, "PBEsol": 6.04}, "doubts": ["Some of these results are doubtful; see the notes after them."], "in_the_perfect_crystal": [{"form": "in place of Al", "r²SCAN": {"site_without_the_guest": {"neighbours": "6 O at a mean 1.92 Å", "Voronoi_volume_A3": 7.2}, "guest_to_neighbours_A": {"O": [2.07, 2.07, 2.07, 2.29, 2.29, 2.29], "Al": [2.85, 2.87, 2.87, 2.87, 3.15, 3.15, 3.15, 3.38, 3.38, 3.38]}, "guest_Voronoi_volume_A3": 10.5, "largest_move_of_the_host_A": 0.33, "guest_Bader_charge_e": 1.51, "levels": [{"eV": 0.07, "filling": 1.0, "share_on_the_guest": 0.01, "share_within_3.2_A": 0.42}, {"eV": 0.12, "filling": 1.0, "share_on_the_guest": 0.01, "share_within_3.2_A": 0.54}, {"eV": 0.33, "filling": 1.0, "share_on_the_guest": 0.02, "share_within_3.2_A": 0.61}, {"eV": 0.36, "filling": 1.0, "share_on_the_guest": 0.02, "share_within_3.2_A": 0.6}]}}], "in_a_grains_middle": [{"form": "in place of Al", "r²SCAN": {"site_without_the_guest": {"neighbours": "6 O at a mean 1.92 Å", "Voronoi_volume_A3": 7.2}, "guest_to_neighbours_A": {"O": [2.06, 2.07, 2.08, 2.28, 2.28, 2.3]}, "guest_Voronoi_volume_A3": 10.4, "largest_move_of_the_host_A": 0.33, "guest_Bader_charge_e": 1.51, "levels": [{"eV": 0.48, "filling": 1.0, "share_on_the_guest": 0.01, "share_within_3.2_A": 0.38}, {"eV": 0.62, "filling": 1.0, "share_on_the_guest": 0.02, "share_within_3.2_A": 0.62}, {"eV": 0.7, "filling": 1.0, "share_on_the_guest": 0.02, "share_within_3.2_A": 0.61}, {"eV": 0.77, "filling": 1.0, "share_on_the_guest": 0.02, "share_within_3.2_A": 0.6}], "copies_from_their_mean_eV": [0.0, 0.0, 0.0, 0.0, 0.0, 0.0]}, "HSE06": {"levels": [{"eV": 0.43, "filling": 1.0, "share_on_the_guest": 0.01, "share_within_3.2_A": 0.3}, {"eV": 0.55, "filling": 1.0, "share_on_the_guest": 0.02, "share_within_3.2_A": 0.59}, {"eV": 0.63, "filling": 1.0, "share_on_the_guest": 0.02, "share_within_3.2_A": 0.58}, {"eV": 0.7, "filling": 1.0, "share_on_the_guest": 0.02, "share_within_3.2_A": 0.57}]}}], "at_the_boundary": [{"form": "in place of Al, 0.4 Å from the plane (the roomiest site)", "such_places_per_nm2": 6.0, "r²SCAN": {"site_without_the_guest": {"neighbours": "6 O at a mean 1.95 Å", "Voronoi_volume_A3": 8.1}, "guest_off_that_site_A": 0.56, "guest_to_neighbours_A": {"O": [2.16, 2.18, 2.21, 2.28, 2.28, 2.55, 2.57], "Al": [2.81, 2.86, 2.95, 2.96, 3.16, 3.16, 3.22, 3.35, 3.41, 3.46]}, "guest_Voronoi_volume_A3": 10.9, "largest_move_of_the_host_A": 0.39, "guest_Bader_charge_e": 1.54, "levels": [{"eV": 0.79, "filling": 1.0, "share_on_the_guest": 0.01, "share_within_3.2_A": 0.56}, {"eV": 0.81, "filling": 1.0, "share_on_the_guest": 0.01, "share_within_3.2_A": 0.46}, {"eV": 0.97, "filling": 1.0, "share_on_the_guest": 0.02, "share_within_3.2_A": 0.62}, {"eV": 1.1, "filling": 1.0, "share_on_the_guest": 0.01, "share_within_3.2_A": 0.64}], "segregation_energy_eV": -1.99}, "HSE06": {"levels": [{"eV": 0.74, "filling": 1.0, "share_on_the_guest": 0.01, "share_within_3.2_A": 0.54}, {"eV": 0.77, "filling": 1.0, "share_on_the_guest": 0.01, "share_within_3.2_A": 0.38}, {"eV": 0.91, "filling": 1.0, "share_on_the_guest": 0.01, "share_within_3.2_A": 0.59}, {"eV": 1.06, "filling": 1.0, "share_on_the_guest": 0.01, "share_within_3.2_A": 0.62}]}}, {"form": "in place of Al, 0.2 Å from the plane", "such_places_per_nm2": 6.0, "r²SCAN": {"site_without_the_guest": {"neighbours": "6 O at a mean 1.94 Å", "Voronoi_volume_A3": 7.8}, "guest_off_that_site_A": 0.36, "guest_to_neighbours_A": {"O": [2.14, 2.15, 2.18, 2.27, 2.33, 2.33], "Al": [2.85, 2.91, 2.94, 3.03, 3.05, 3.08, 3.31, 3.35, 3.39, 3.44, 3.47]}, "guest_Voronoi_volume_A3": 11.1, "largest_move_of_the_host_A": 0.44, "guest_Bader_charge_e": 1.53, "levels": [{"eV": 0.8, "filling": 1.0, "share_on_the_guest": 0.01, "share_within_3.2_A": 0.44}, {"eV": 0.89, "filling": 1.0, "share_on_the_guest": 0.02, "share_within_3.2_A": 0.44}, {"eV": 0.97, "filling": 1.0, "share_on_the_guest": 0.01, "share_within_3.2_A": 0.52}, {"eV": 1.26, "filling": 1.0, "share_on_the_guest": 0.02, "share_within_3.2_A": 0.64}], "segregation_energy_eV": -1.61}}, {"form": "in place of Al, 2.9 Å from the plane", "such_places_per_nm2": 6.0, "r²SCAN": {"site_without_the_guest": {"neighbours": "6 O at a mean 1.93 Å", "Voronoi_volume_A3": 7.3}, "guest_off_that_site_A": 0.53, "guest_to_neighbours_A": {"O": [2.13, 2.15, 2.33, 2.36, 2.38, 2.58], "Al": [2.87, 2.9, 3.01, 3.03, 3.14, 3.15, 3.22, 3.27, 3.3, 3.33, 3.42]}, "guest_Voronoi_volume_A3": 11.4, "largest_move_of_the_host_A": 0.92, "guest_Bader_charge_e": 1.55, "levels": [{"eV": 0.79, "filling": 1.0, "share_on_the_guest": 0.01, "share_within_3.2_A": 0.54}, {"eV": 0.85, "filling": 1.0, "share_on_the_guest": 0.01, "share_within_3.2_A": 0.53}, {"eV": 0.91, "filling": 1.0, "share_on_the_guest": 0.02, "share_within_3.2_A": 0.5}, {"eV": 1.47, "filling": 1.0, "share_on_the_guest": 0.0, "share_within_3.2_A": 0.57}], "segregation_energy_eV": -1.15}}, {"form": "in place of Al, 2.7 Å from the plane", "such_places_per_nm2": 6.0, "r²SCAN": {"site_without_the_guest": {"neighbours": "6 O at a mean 1.92 Å", "Voronoi_volume_A3": 7.2}, "guest_to_neighbours_A": {"O": [2.09, 2.11, 2.11, 2.27, 2.3, 2.32], "Al": [2.84, 2.85, 2.87, 2.93, 3.15, 3.17, 3.26, 3.35, 3.37, 3.46, 3.48]}, "guest_Voronoi_volume_A3": 10.8, "largest_move_of_the_host_A": 0.43, "guest_Bader_charge_e": 1.52, "levels": [{"eV": 0.82, "filling": 1.0, "share_on_the_guest": 0.01, "share_within_3.2_A": 0.53}, {"eV": 0.86, "filling": 1.0, "share_on_the_guest": 0.01, "share_within_3.2_A": 0.54}, {"eV": 0.97, "filling": 1.0, "share_on_the_guest": 0.02, "share_within_3.2_A": 0.58}, {"eV": 1.1, "filling": 1.0, "share_on_the_guest": 0.02, "share_within_3.2_A": 0.46}], "segregation_energy_eV": -0.29}}, {"form": "in place of Al, 2.5 Å from the plane (the tightest site)", "such_places_per_nm2": 6.0, "r²SCAN": {"site_without_the_guest": {"neighbours": "6 O at a mean 1.90 Å", "Voronoi_volume_A3": 7.0}, "guest_off_that_site_A": 0.43, "guest_to_neighbours_A": {"O": [2.04, 2.05, 2.06, 2.19, 2.35, 2.46]}, "guest_Voronoi_volume_A3": 10.3, "largest_move_of_the_host_A": 0.37, "guest_Bader_charge_e": 1.5, "levels": [{"eV": 0.85, "filling": 1.0, "share_on_the_guest": 0.01, "share_within_3.2_A": 0.26}, {"eV": 0.91, "filling": 1.0, "share_on_the_guest": 0.01, "share_within_3.2_A": 0.32}, {"eV": 1.07, "filling": 1.0, "share_on_the_guest": 0.02, "share_within_3.2_A": 0.31}, {"eV": 1.15, "filling": 1.0, "share_on_the_guest": 0.02, "share_within_3.2_A": 0.45}], "segregation_energy_eV": 0.5}}], "lowest_form": {"segregation_energy_eV": {"r²SCAN": -1.99, "HSE06": -1.96, "DD-PBE0": -2.01, "PBEsol": -1.72}, "agreement": "The methods agree on the sign. In r²SCAN, HSE06, DD-PBE0 and PBEsol the boundary binds the guest. They span 0.29 eV, or 14% of the largest."}, "structure": {"about": "The lowest form at the boundary, relaxed in r²SCAN, in Å, from the guest outwards. The boundary is normal to z.", "cell": [[4.759, 6.998, 0.0], [-4.76, 6.998, 0.0], [0.0, -3.336, 30.835]], "atoms": "Ca 0.00 0.00 0.00; O -2.09 0.32 0.43; O 0.80 1.43 1.44; O 0.60 1.93 -0.90; O 1.45 -0.91 -1.50; O -0.93 -1.84 -0.96; O -0.86 0.26 -2.39; O 1.31 -1.14 1.90; Al -2.40 -1.46 0.02; O -1.25 -2.12 1.36; Al 2.43 -1.51 0.03; O 2.88 0.36 0.32; Al -0.13 -1.48 -2.55; Al 2.06 2.12 0.15; Al 2.11 0.51 2.30; Al -0.12 1.87 -2.55; O -1.01 0.07 3.00; Al -0.28 -1.64 2.76; Al -0.29 1.89 2.76; Al -2.74 2.04 0.15; O 1.39 -3.15 0.34; Al -0.11 -3.39 -0.67; O -1.64 2.80 -1.35; Al -2.70 0.42 2.23; O -1.91 2.30 1.91; Al -0.07 3.64 -0.64; Al 2.25 -0.19 -2.99; O -3.43 -0.71 -1.45; Al -2.49 -0.17 -2.99; O 1.54 1.51 -3.30; O 0.59 -3.24 -2.40; O 1.21 1.02 3.86; O 1.44 3.92 0.34; O -3.47 -1.22 2.04; O 2.95 2.38 1.90; O 0.81 -0.97 -4.08; O -1.80 -1.98 -3.34; Al 2.10 -3.00 2.24; O 3.89 0.29 -2.33; O 0.60 3.84 -2.38; Al -2.64 -2.94 2.26; Al 4.57 0.22 -0.47; O 0.49 -3.45 3.00; O 0.47 3.55 3.04; O -1.63 -4.26 -1.39; O 3.72 0.04 3.03; O 0.47 -1.47 4.57; Al -0.25 0.22 4.82; O -3.21 1.52 -3.31; O -1.05 2.52 -4.03; O -1.72 -2.48 3.84; O 3.01 -1.98 -3.32; Al 2.25 3.34 -2.97; O -1.26 4.75 1.35; O -1.00 2.03 4.57; Al -2.48 3.34 -2.98; O -1.79 0.02 -4.89; O 0.55 -5.18 -0.93; O -3.56 1.03 3.80; O -0.76 5.33 -0.86; O 3.01 -2.47 3.82; Al -0.13 -0.40 -5.56; O 2.98 0.02 -4.86; Al -0.11 -5.06 -2.64; Al 2.24 1.71 -5.09; Al -0.26 -5.14 2.72; Al -0.27 -3.29 4.82; Al 2.25 -1.79 -5.09; O -1.90 -0.23 5.57; Al -2.51 1.71 -5.09; Al 2.13 1.59 5.31; Al -2.51 -1.79 -5.09; O 0.62 -5.80 1.30; O 0.59 1.28 -5.83; Al -0.30 5.33 2.75; Al 2.11 -1.92 5.30; Al -0.11 5.51 -2.59; Al -0.26 3.72 4.83; Al -2.65 1.58 5.29; O -1.06 -4.47 -4.07; O 1.53 -3.48 -4.87; O 1.52 3.51 -4.86; Al -2.65 -1.91 5.30; O 2.86 -0.24 5.59; O -0.86 -2.22 -5.85; Al -0.13 3.10 -5.54; O 0.66 0.75 6.36; O 1.39 3.27 5.59; Al -0.13 -3.89 -5.57; O -0.99 -4.97 4.57; O 1.38 -3.73 5.57; O 1.32 -1.22 -6.61; O -1.17 -2.75 6.36; O -1.59 2.28 -6.61; O 0.45 5.52 4.61; O -4.17 1.29 -5.84; O 0.80 6.06 -4.08; O -0.86 -0.22 -7.41; O 1.40 -1.76 7.13; O -1.90 1.74 7.13; O -0.86 4.78 -5.84; O 3.17 2.28 -6.61; Al 2.13 -0.07 7.37; O -1.18 4.25 6.36; Al -0.14 1.47 -7.63; Al -2.62 -0.06 7.37; O 2.86 1.74 7.13; Al -0.14 -2.03 -7.64; Al -0.25 1.30 7.85; O -3.36 -1.75 7.14; O 0.59 3.27 -7.40; Al -0.25 -2.20 7.84; O -0.98 -0.51 8.12; O 0.59 -3.72 -7.40; Al -0.26 -6.79 4.82; O 3.89 -0.22 -7.40; Al 2.24 -0.65 -8.10; Al 2.13 -3.57 7.37; Al -2.52 -0.65 -8.10; O 1.51 1.04 -8.37; Al -2.63 -3.56 7.37; Al -0.13 6.60 -5.57; O 0.49 2.99 8.12; Al 2.24 2.85 -8.10; O 1.32 5.77 -6.62; O -1.80 -2.46 -8.38; O 0.67 -6.24 6.35; Al -2.52 2.85 -8.10; O 3.79 -0.51 8.12; O 1.22 0.47 8.89; O -3.25 1.04 -8.37; O 0.49 -4.01 8.12; Al -0.14 4.96 -7.64; Al -0.25 4.80 7.84; O 0.77 -1.47 -9.16; Al -0.15 -5.53 -7.64; O -1.07 2.04 -9.15; O -1.70 -3.02 8.89; O -3.54 0.48 8.89; O -1.80 4.54 -8.38; Al -0.25 -5.70 7.84; O -0.97 1.46 9.67; O 3.06 -3.02 8.89; O 0.50 -2.04 9.67; Al -0.23 -0.35 9.91; O 3.69 2.04 -9.16; O -1.81 -0.47 -9.94; O 2.95 -0.47 -9.94; Al -0.23 3.15 9.91; Al 2.22 1.22 -10.17; O 1.50 3.03 -9.94; Al -2.54 1.22 -10.17; Al -0.23 -3.85 9.91; Al 2.22 -2.28 -10.17; Al 2.15 1.02 10.40; Al -0.16 -0.89 -10.65; O 0.77 5.53 -9.16; Al -2.61 1.02 10.39; O -1.87 -0.79 10.68; O 0.50 4.96 9.67; O -3.26 3.03 -9.94; Al 2.15 -2.47 10.40; O 0.57 0.80 -10.91; Al -0.16 2.61 -10.65; Al -2.61 -2.47 10.40; O 2.89 -0.79 10.68; O 1.41 2.71 10.68; O -0.97 -5.54 9.67; O -0.89 -2.70 -10.91; Al 2.22 4.72 -10.17; O 0.70 0.19 11.41; Al -0.15 -4.38 -10.65; O 1.41 -4.29 10.68; O -4.19 0.80 -10.91; O -0.89 4.30 -10.91; O 1.28 -1.72 -11.70; O -1.15 -3.31 11.42; O -1.61 1.77 -11.70; O -1.15 3.69 11.42; O 3.15 1.77 -11.70; Al -0.16 6.11 -10.65; Al -0.23 -7.35 9.91; O -1.85 1.19 12.23; O -0.88 -0.70 -12.46; O 1.41 -2.31 12.23; O 2.91 1.19 12.23; Al 2.17 -0.62 12.48; Al -2.58 -0.61 12.48; O 0.54 2.80 -12.46; Al -0.17 0.99 -12.75; O -3.35 -2.31 12.23; O 1.28 5.27 -11.70; Al -0.21 0.71 12.93; Al -0.18 -2.51 -12.76; O 0.54 -4.20 -12.46; Al -0.23 -2.79 12.93; O 0.70 -6.80 11.41; Al 2.15 -4.11 12.48; O -0.94 -1.11 13.26; Al 2.21 -1.14 -13.14; Al -2.61 -4.11 12.48; Al -2.55 -1.14 -13.14; O 0.51 2.39 13.26; O 1.48 0.54 -13.41; Al -0.18 4.49 -12.76; Al 2.21 2.36 -13.15; Al -2.55 2.36 -13.15; Al -0.23 4.21 12.93; O -3.28 0.54 -13.41; O 3.82 -1.11 13.26; O 1.24 0.03 13.91; O -0.88 6.30 -12.46; O 0.51 -4.61 13.26; O -1.83 4.04 -13.41; O 2.93 4.04 -13.41; O -3.52 0.03 13.91; Al -0.21 -6.29 12.93; O -1.67 -3.46 13.91; O -1.07 1.58 -14.35; O 0.71 -1.93 -14.36; O 3.09 -3.46 13.91; O -0.95 0.75 14.79; O 3.69 1.58 -14.35; O -1.89 -0.97 -14.82; Al -0.17 7.99 -12.75; O 0.55 -2.75 14.80; Al -0.03 -0.95 15.04; O 1.53 2.52 -14.83; O 2.87 -0.97 -14.82; O 0.71 5.07 -14.36; Al -0.36 2.55 15.04; O -3.23 2.52 -14.83; O 0.55 4.25 14.80; Al 2.19 0.67 -15.24; Al -2.56 0.67 -15.24; Al -0.36 -4.45 15.04; Al 2.18 4.17 -15.23; Al -2.58 4.17 -15.23; O -0.95 -6.24 14.79; Al -0.03 -7.95 15.04"}, "notes_on_the_results": {"doubts": ["The cell's two grains differ in potential. The zero is in the one at smaller z, and against the other every segregation energy would change by about -0.2 eV."]}, "run_times": ["relaxations with the learned potential PET-MAD, which propose the guest's sites, 2 runs (240 to 270 atoms): 129 to 627 s each on 16 vCPUs (AMD EPYC, Intel Xeon).", "r²SCAN relaxation, 28 runs (240 to 270 atoms): 83 to 559 s each on 8 vCPUs (AMD EPYC, Intel Xeon).", "drawing starts for a learned potential, 2 runs (240 to 270 atoms): 2 to 4 s each on 4 vCPUs (AMD EPYC).", "relaxations with a learned potential, and not DFT, 2 runs (240 to 270 atoms): 4 to 12 s each on one shared H100.", "r²SCAN single point, with a search for lower electronic states, in the DFT code, 14 runs (240 to 270 atoms): 222 to 1,001 s each on 8 vCPUs (AMD EPYC, Intel Xeon).", "r²SCAN band edges of the perfect crystal (10 atoms): 4 s on 16 vCPUs (AMD EPYC).", "HSE06 stresses of the perfect crystal, for its lattice, in the DFT code (10 atoms): 20 s on 16 vCPUs (AMD EPYC).", "HSE06 single point, with a search for lower electronic states, in the DFT code, 2 runs (240 atoms): 32 to 34 s each on one H100.", "HSE06 single point, with a search for lower electronic states, in the DFT code (240 atoms): 30 s on one H200.", "HSE06 band edges of the perfect crystal (10 atoms): 11 s on 16 vCPUs (AMD EPYC).", "r²SCAN electronic permittivity of the perfect crystal (10 atoms): 19 s on 16 vCPUs (AMD EPYC).", "DD-PBE0 stresses of the perfect crystal, for its lattice, in the DFT code (10 atoms): 20 s on 16 vCPUs (AMD EPYC).", "DD-PBE0 single point, with a search for lower electronic states, in the DFT code, 2 runs (240 atoms): 43 to 50 s each on one H100.", "DD-PBE0 band edges of the perfect crystal (10 atoms): 11 s on 16 vCPUs (AMD EPYC).", "PBEsol stresses of the perfect crystal, for its lattice, in the DFT code (10 atoms): 5 s on 16 vCPUs (AMD EPYC).", "PBEsol single point, with a search for lower electronic states, in the DFT code, 3 runs (240 atoms): 243 to 597 s each on 8 vCPUs (AMD EPYC, Intel Xeon).", "PBEsol band edges of the perfect crystal (10 atoms): 4 s on 16 vCPUs (AMD EPYC).", "DD-PBE0 single point, with a search for lower electronic states, in the DFT code (240 atoms): 42 s on one H200."]}